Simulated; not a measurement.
{"material": "Pm-3m HoTl(100) on P-4m2 AlInP₂(001) [zincblende (100)]", "family": "metals on semiconductors and insulators", "design": {"substrate": "AlInP2", "film": "HoTl", "fit": 1}, "method": "One abrupt interface between two stoichiometric slabs in vacuum, at 0 K, with the film strained to the substrate. Indices are on the axes of each space group's standard setting. Each crystal was relaxed beforehand in r²SCAN+rVV10 in VASP. The learned potential PET-MAD ranked its faces and endings, and with D3 chose the arrangement, and but for magnetic metals and some other magnets set the film's thinning and inner displacements and each slab's far face, which DFT holds as they are. r²SCAN+rVV10 in our DFT code (PAW, 480 eV, dipole correction) relaxed up to 6 Å on each side of the interface, and the same atoms of each slab alone, for up to three pairs of endings. The values are those of the pair with the highest work of separation less the cost of its two cuts, which is the potential's less what the bare slabs gain in DFT. Band edges are those of the unstrained bulk crystals in HSE06, plus any spin–orbit shift from r²SCAN in VASP, lined up by the atoms' potentials in each slab's middle, and followed to the interface along any field there.", "check_against_measurements": {"summary": "The barriers were compared with published measurements on 249 pairs, whatever face was measured and with a pair's two barriers related by its measured gap, and were 0.45 eV off for electrons and 0.53 for holes (root mean square), with the largest misses on wide gaps. Their differences between two substrates under one metal beat predicting none, though for electrons only narrowly without the gaps of over 5 eV, but those between two metals on one substrate didn't: they were 0.44 eV off against 0.38, though 70% of those measured at 0.2 eV or more had the right sign. The works were compared with those of 62 pairs, mostly from liquid drops on ceramics or glass and then raised by 28% (the median by which the solid metals' calculated surface energies exceed their liquids' measured surface tensions), and were 0.76 J/m² too high on average, most of all on nitrides, SiC and diamond, and their differences were worse than predicting none (1.04 against 0.54 J/m²). The dipole is unchecked. Where two metals' barriers were calculated to differ by 0.65 eV or more, the measured difference was typically a third of that, so a ranking of metals is the calculation's, and may not hold in real contacts. The 25 electron barriers that were calculated at 0.6 eV or less, with 1.5 eV or more for holes, were 0.5 eV too low on average. About a fifth of the library was added after this comparison: most of its magnets, ordered alloys and semimetals, every crystal of over 24 atoms, and those with Pr, Nd or a noble gas. Eleven electron barriers with those metals, seven of them Cr's, were then 0.77 eV off, or 0.43 without Cr on BN, which was 2.2 eV too low. Three more were stopped unfinished.", "properties": {"electron barrier": {"bar": "missed, with an error in a change of substrate of 0.63 eV, against a bar of 0.40 and 1.31 for predicting no change", "least_change_taken_as_resolved": "0.65 eV"}, "hole barrier": {"bar": "missed, with an error in a change of substrate of 0.80 eV, against a bar of 0.40 and 1.71 for predicting no change", "least_change_taken_as_resolved": "0.8 eV"}}, "failed": {"a barrier's change between two metals on one substrate": "an error of 0.44 eV, against a bar of 0.40 and 0.38 for predicting no change", "work of separation": "an error in a change of 1.04 J/m², against a bar of 0.45 and 0.54 for predicting no change"}}, "warnings": ["Under this face, AlInP₂'s ordered cell has planes with unlike shares of In and Al, where a random alloy's are alike. So its bare levels and the values belong to this ordering and ending, and needn't be the alloy's.", "The 4f electrons of Ho are held in the core, as for a trivalent atom, by pslibrary's PAW files with an added f projector that was set by agreement with VASP.", "AlInP₂ is a small ordered cell, which stands for a crystal whose mixed atoms are usually disordered. Its gap and band edges may differ from a random one's by a few tenths of an eV.", "Nothing tests how far the two crystals would react in time, or whether this interface could be grown. Other faces, endings or oxygen contents can give very different values."], "caution": "Some of these results are doubtful; see the notes after them.", "substrate": {"formula": "AlInP2", "space_group": "P-4m2", "lattice_lengths_A": [4.0, 4.0, 5.688], "face": "(001)", "cells_in_the_ending": 2, "outer_planes_before_relaxing": "In, P₂ at 1.5 Å, Al₂ at 2.8 Å", "on_the_relaxed_bare_face": "each element's outermost atom lies at a depth of 0.0 Å for In, 0.3 Å for P and 1.7 Å for Al", "hse06_gap_eV": 2.19, "r2scan_rvv10_gap_without_spin_orbit_coupling_eV": 1.84, "spin_orbit_coupling_included": true, "bare_ionisation_energy_eV": 5.24, "bare_electron_affinity_eV": 3.06}, "film": {"formula": "HoTl", "space_group": "Pm-3m", "lattice_lengths_A": [3.731, 3.731, 3.731], "face": "(100)", "cells_in_the_ending": 1, "outer_planes_before_relaxing": "Ho, Tl at 1.9 Å", "on_the_relaxed_bare_face": "each element's outermost atom lies at a depth of 0.0 Å for Ho and 1.7 Å for Tl", "note": "The lattice lengths are the unstrained crystal's, and the bare levels the strained film's.", "bare_work_function_eV": 3.48}, "fit": "9 cells of HoTl(100) on 8 of AlInP₂(001), with [001] along [110], in 128.0 Å² and 200 atoms; the film is strained by +1.1% and +1.1% in the plane and −1.9% along its normal", "values": {"electron_barrier_eV": 0.56, "hole_barrier_eV": 1.63, "work_of_separation_J_per_m2": 2.69, "shortest_distance_across_A": 2.64, "interface_dipole_eV": -0.13}, "standard_errors": {}, "definitions": {"electron_barrier_eV": "The substrate's conduction edge less the Fermi level.", "hole_barrier_eV": "The Fermi level less the substrate's valence edge.", "work_of_separation_J_per_m2": "The energy to part the interface into two relaxed slabs, with the film still strained.", "shortest_distance_across_A": "The shortest distance between an atom of the substrate and one of the film.", "interface_dipole_eV": "How far joining raises the film's levels against the substrate's, from where a common vacuum level puts them."}, "search": ["the learned potential PET-MAD, with D3's dispersion, relaxed 32 placings of 2 pairs of endings, and has a work of separation of 2.56 J/m² for this one", "AlInP₂(001) is made neutral by a partly filled outer plane, and ends, before relaxing and in 2 cells of its face, in In, P₂ at 1.5 Å, Al₂ at 2.8 Å", "HoTl ends, before relaxing and in one cell of its face, in Ho, Tl at 1.9 Å", "AlInP₂'s indices are on its ordered cell's axes, and its (001) is the (100) face of its parent zincblende", "the potential has no spin, and was given Y in place of Ho"], "other_endings": [], "bonding": "shortest distance across 2.64 Å (Ho–P, the film's atom first); contacts within 1.17 times their covalent radii and 0.7 Å of both atoms' shortest: Ho–P 18.8 per nm² at 2.64–3.26 Å, Ho–In 10.2 per nm² at 2.92–3.49 Å, Tl–In 3.1 per nm² at 2.96–3.28 Å, Ho–Al 4.7 per nm² at 2.97–3.52 Å", "structure": {"cell_A": [[7.999, 7.999, 0.0], [-7.999, 7.999, 0.0], [0.0, 0.0, 50.4]], "symbols": "In P P Al Al P P In In P P Al Al P P In In P P Al Al P P In In P P Al Al P P In In P P Al Al P P In In P P Al Al P P In In P P Al Al P P In In P P Al Al P P In In P P Al Al P P In In P P Al Al P P In In P P Al Al P P In In P P Al Al P P In In P P Al Al P P In In P P Al Al P P In In P P Al Al P P In In P P Al Al P P In Tl Ho Tl Ho Tl Ho Tl Ho Tl Ho Tl Ho Tl Ho Tl Ho Tl Ho Tl Ho Tl Ho Tl Ho Tl Ho Tl Ho Tl Ho Tl Ho Tl Ho Tl Ho Tl Ho Tl Ho Tl Ho Tl Ho Tl Ho Tl Ho Tl Ho Tl Ho Tl Ho Tl Ho Tl Ho Tl Ho Tl Ho Tl Ho Tl Ho Tl Ho Tl Ho Tl Ho", "substrate_atoms": 128, "positions_from_the_learned_potential_A": [[-0.0, 0.01, 7.52], [-0.0, 5.65, 7.82], [-0.0, 2.36, 7.82], [2.0, 2.0, 9.19], [2.0, 6.0, 9.18], [2.02, 4.0, 10.5], [-2.02, 4.0, 10.5], [0.0, 0.0, 12.05], [0.0, 4.0, 12.05], [-0.0, 6.0, 13.6], [0.0, 2.0, 13.6], [2.0, 2.0, 14.89], [2.0, 6.0, 14.89], [2.0, 4.0, 16.19], [-2.0, 4.0, 16.19], [0.0, 0.0, 17.74], [0.0, 4.0, 17.74], [-0.0, 6.0, 19.29], [0.0, 2.0, 19.29], [2.0, 2.0, 20.58], [2.0, 6.0, 20.58], [2.0, 4.0, 21.87], [-2.0, 4.0, 21.87], [0.01, 0.01, 23.45], [0.02, 3.97, 23.39], [-0.0, 5.91, 25.01], [0.11, 2.05, 25.02], [-5.86, 10.01, 26.39], [2.01, 6.17, 26.31], [2.62, 4.24, 27.62], [-2.31, 3.92, 27.69], [0.29, 3.48, 28.13], [-4.0, 4.01, 7.52], [-4.0, 9.65, 7.82], [-4.0, 6.36, 7.82], [-2.0, 6.0, 9.19], [-2.0, 10.0, 9.18], [-1.98, 8.0, 10.5], [-6.02, 8.0, 10.5], [-4.0, 4.0, 12.05], [-4.0, 8.0, 12.05], [-4.0, 10.0, 13.6], [-4.0, 6.0, 13.6], [-2.0, 6.0, 14.89], [-2.0, 10.0, 14.89], [-2.0, 8.0, 16.19], [-6.0, 8.0, 16.19], [-4.0, 4.0, 17.74], [-4.0, 8.0, 17.74], [-4.0, 10.0, 19.29], [-4.0, 6.0, 19.29], [-2.0, 6.0, 20.58], [-2.0, 10.0, 20.58], [-2.0, 8.0, 21.87], [-6.0, 8.0, 21.87], [3.98, 11.93, 23.37], [-4.0, 8.05, 23.41], [-3.89, 10.01, 25.04], [-4.03, 5.95, 24.84], [-2.09, 5.73, 26.14], [-1.88, 9.61, 26.29], [-1.96, 7.55, 27.52], [-5.85, 7.85, 27.61], [-3.65, 9.08, 28.65], [4.0, 4.01, 7.52], [4.0, 9.65, 7.82], [4.0, 6.36, 7.82], [6.0, 6.0, 9.19], [6.0, 10.0, 9.18], [6.02, 8.0, 10.5], [1.98, 8.0, 10.5], [4.0, 4.0, 12.05], [4.0, 8.0, 12.05], [4.0, 10.0, 13.6], [4.0, 6.0, 13.6], [-2.0, 14.0, 14.89], [6.0, 10.0, 14.89], [6.0, 8.0, 16.19], [2.0, 8.0, 16.19], [4.0, 4.0, 17.74], [4.0, 8.0, 17.74], [4.0, 10.0, 19.29], [4.0, 6.0, 19.29], [-2.0, 14.0, 20.58], [6.0, 10.0, 20.58], [6.0, 8.0, 21.87], [2.0, 8.0, 21.87], [4.01, 4.02, 23.45], [3.99, 8.06, 23.37], [3.93, 9.99, 25.01], [3.93, 6.11, 24.91], [5.81, 6.45, 26.25], [-1.97, 2.09, 26.17], [6.11, 8.32, 27.65], [1.72, 8.11, 27.71], [4.93, 7.17, 30.03], [-0.0, 8.01, 7.52], [-0.0, 13.65, 7.82], [-0.0, 10.36, 7.82], [2.0, 10.0, 9.19], [2.0, 14.0, 9.18], [2.02, 12.0, 10.5], [-2.02, 12.0, 10.5], [0.0, 8.0, 12.05], [-0.0, 12.0, 12.05], [0.0, 14.0, 13.6], [0.0, 10.0, 13.6], [2.0, 10.0, 14.89], [2.0, 14.0, 14.89], [2.0, 12.0, 16.19], [-2.0, 12.0, 16.19], [0.0, 8.0, 17.74], [-0.0, 12.0, 17.74], [0.0, 14.0, 19.29], [0.0, 10.0, 19.29], [2.0, 10.0, 20.58], [2.0, 14.0, 20.58], [2.0, 12.0, 21.87], [-2.0, 12.0, 21.87], [0.0, 7.89, 23.4], [-0.02, 12.04, 23.42], [-0.08, 14.01, 25.07], [-0.02, 9.95, 24.86], [1.84, 10.02, 26.26], [2.05, 13.93, 26.18], [2.01, 12.07, 27.72], [-2.35, 13.17, 28.19], [-0.82, 11.18, 28.28], [1.43, 8.56, 42.88], [-1.24, 8.56, 41.17], [1.43, 8.57, 39.34], [-1.24, 8.57, 37.43], [1.43, 8.57, 35.6], [-1.28, 8.51, 33.71], [1.73, 8.67, 31.74], [-0.57, 8.49, 29.62], [4.1, 11.23, 42.88], [1.43, 11.23, 41.17], [4.1, 11.23, 39.34], [1.43, 11.23, 37.43], [4.1, 11.23, 35.6], [1.45, 11.19, 33.84], [3.99, 11.21, 31.77], [1.37, 11.57, 30.41], [-1.23, 5.89, 42.88], [-3.9, 5.9, 41.17], [-1.23, 5.9, 39.34], [-3.9, 5.9, 37.43], [-1.24, 5.9, 35.6], [-3.92, 5.87, 33.51], [-1.3, 6.09, 31.51], [-3.94, 5.85, 29.09], [4.1, 5.89, 42.88], [1.43, 5.9, 41.17], [4.1, 5.9, 39.34], [1.43, 5.9, 37.43], [4.1, 5.9, 35.6], [1.23, 6.12, 33.72], [3.9, 5.74, 32.34], [1.88, 6.13, 29.69], [6.77, 8.56, 42.88], [4.1, 8.56, 41.17], [6.77, 8.57, 39.34], [4.1, 8.57, 37.43], [6.76, 8.57, 35.6], [4.37, 8.59, 33.53], [7.09, 8.4, 31.61], [3.83, 9.72, 28.63], [1.43, 3.23, 42.88], [-1.24, 3.23, 41.17], [1.43, 3.24, 39.34], [-1.24, 3.23, 37.43], [1.43, 3.23, 35.6], [-1.22, 3.31, 33.77], [1.46, 3.59, 31.91], [-1.43, 3.26, 30.4], [-1.23, 11.23, 42.88], [-3.9, 11.23, 41.17], [-1.23, 11.23, 39.34], [-3.9, 11.23, 37.43], [-1.24, 11.23, 35.6], [-3.9, 11.04, 33.73], [-1.24, 11.0, 31.84], [-3.66, 11.75, 30.02], [1.43, 13.89, 42.88], [-1.24, 13.9, 41.17], [1.43, 13.9, 39.34], [-1.24, 13.9, 37.43], [1.43, 13.9, 35.6], [-1.09, 13.75, 33.32], [-6.36, 6.37, 31.48], [0.0, 14.41, 28.72], [-3.9, 8.56, 42.88], [-6.57, 8.56, 41.17], [-3.9, 8.57, 39.34], [-6.57, 8.57, 37.43], [-3.9, 8.57, 35.6], [-6.57, 8.61, 33.7], [-3.74, 8.47, 31.64], [-6.4, 9.32, 29.89]], "relaxed_positions_A": [[-0.0, 0.01, 7.52], [-0.0, 5.65, 7.82], [-0.0, 2.36, 7.82], [2.0, 2.0, 9.19], [2.0, 6.0, 9.18], [2.02, 4.0, 10.5], [-2.02, 4.0, 10.5], [0.0, 0.0, 12.05], [0.0, 4.0, 12.05], [0.0, 6.0, 13.6], [0.0, 2.0, 13.6], [2.0, 2.0, 14.89], [2.0, 6.0, 14.89], [2.0, 4.0, 16.19], [-2.0, 4.0, 16.19], [0.0, 0.0, 17.74], [0.0, 4.0, 17.74], [0.0, 6.0, 19.29], [0.0, 2.0, 19.29], [2.0, 2.0, 20.58], [2.0, 6.0, 20.58], [2.0, 4.0, 21.87], [-2.0, 4.0, 21.87], [-0.01, -0.1, 23.43], [0.04, 4.03, 23.4], [0.09, 5.99, 25.03], [0.17, 1.97, 24.83], [-6.04, 9.7, 26.44], [1.97, 6.47, 26.47], [2.57, 4.9, 28.01], [-1.96, 3.94, 27.63], [0.72, 3.29, 28.24], [-4.0, 4.01, 7.52], [-4.0, 9.65, 7.82], [-4.0, 6.36, 7.82], [-2.0, 6.0, 9.19], [-2.0, 10.0, 9.18], [-1.98, 8.0, 10.5], [-6.02, 8.0, 10.5], [-4.0, 4.0, 12.05], [-4.0, 8.0, 12.05], [-4.0, 10.0, 13.6], [-4.0, 6.0, 13.6], [-2.0, 6.0, 14.89], [-2.0, 10.0, 14.89], [-2.0, 8.0, 16.19], [-6.0, 8.0, 16.19], [-4.0, 4.0, 17.74], [-4.0, 8.0, 17.74], [-4.0, 10.0, 19.29], [-4.0, 6.0, 19.29], [-2.0, 6.0, 20.58], [-2.0, 10.0, 20.58], [-2.0, 8.0, 21.87], [-6.0, 8.0, 21.87], [4.0, 11.88, 23.38], [-4.0, 8.12, 23.43], [-4.02, 10.04, 25.11], [-3.88, 5.95, 24.74], [-1.97, 5.78, 26.14], [-1.97, 9.71, 26.3], [-2.09, 7.64, 27.47], [-5.78, 7.58, 27.51], [-3.87, 9.18, 28.64], [4.0, 4.01, 7.52], [4.0, 9.65, 7.82], [4.0, 6.36, 7.82], [6.0, 6.0, 9.19], [6.0, 10.0, 9.18], [6.02, 8.0, 10.5], [1.98, 8.0, 10.5], [4.0, 4.0, 12.05], [4.0, 8.0, 12.05], [4.0, 10.0, 13.6], [4.0, 6.0, 13.6], [-2.0, 14.0, 14.89], [6.0, 10.0, 14.89], [6.0, 8.0, 16.19], [2.0, 8.0, 16.19], [4.0, 4.0, 17.74], [4.0, 8.0, 17.74], [4.0, 10.0, 19.29], [4.0, 6.0, 19.29], [-2.0, 14.0, 20.58], [6.0, 10.0, 20.58], [6.0, 8.0, 21.87], [2.0, 8.0, 21.87], [3.98, 4.04, 23.51], [4.01, 8.04, 23.41], [4.01, 9.97, 25.08], [3.91, 6.14, 25.04], [5.75, 6.44, 26.47], [-1.74, 2.1, 26.11], [6.46, 8.37, 27.68], [1.59, 8.49, 27.89], [5.01, 7.57, 30.13], [-0.0, 8.01, 7.52], [-0.0, 13.65, 7.82], [-0.0, 10.36, 7.82], [2.0, 10.0, 9.19], [2.0, 14.0, 9.18], [2.02, 12.0, 10.5], [-2.02, 12.0, 10.5], [0.0, 8.0, 12.05], [0.0, 12.0, 12.05], [0.0, 14.0, 13.6], [0.0, 10.0, 13.6], [2.0, 10.0, 14.89], [2.0, 14.0, 14.89], [2.0, 12.0, 16.19], [-2.0, 12.0, 16.19], [0.0, 8.0, 17.74], [0.0, 12.0, 17.74], [0.0, 14.0, 19.29], [0.0, 10.0, 19.29], [2.0, 10.0, 20.58], [2.0, 14.0, 20.58], [2.0, 12.0, 21.87], [-2.0, 12.0, 21.87], [0.01, 7.93, 23.4], [-0.03, 12.03, 23.43], [-0.1, 13.94, 25.13], [-0.08, 9.97, 24.87], [1.79, 10.15, 26.22], [2.18, 13.83, 25.99], [2.29, 12.05, 27.57], [-2.37, 13.39, 28.59], [-1.32, 11.12, 28.49], [1.35, 8.56, 42.76], [-1.32, 8.56, 41.05], [1.35, 8.57, 39.22], [-1.32, 8.56, 37.31], [1.34, 8.56, 35.48], [-1.47, 8.49, 33.65], [1.21, 8.72, 32.1], [-0.99, 8.45, 29.74], [4.01, 11.22, 42.76], [1.34, 11.23, 41.05], [4.01, 11.23, 39.22], [1.34, 11.23, 37.31], [4.01, 11.23, 35.48], [1.38, 11.4, 33.63], [3.91, 11.41, 31.49], [1.39, 10.99, 29.97], [-1.32, 5.89, 42.76], [-3.99, 5.89, 41.05], [-1.32, 5.9, 39.22], [-3.99, 5.9, 37.31], [-1.32, 5.9, 35.48], [-3.95, 5.83, 33.46], [-1.38, 5.97, 31.46], [-3.88, 5.81, 28.93], [4.01, 5.89, 42.76], [1.34, 5.89, 41.05], [4.01, 5.9, 39.22], [1.34, 5.9, 37.31], [4.01, 5.9, 35.48], [1.15, 5.91, 33.58], [3.88, 5.79, 32.27], [1.91, 6.7, 29.89], [6.68, 8.56, 42.76], [4.01, 8.56, 41.05], [6.68, 8.57, 39.22], [4.01, 8.56, 37.31], [6.68, 8.56, 35.48], [4.07, 8.74, 33.28], [6.99, 8.66, 32.04], [4.11, 9.81, 28.14], [1.35, 3.22, 42.76], [-1.32, 3.23, 41.05], [1.35, 3.23, 39.22], [-1.32, 3.23, 37.31], [1.34, 3.23, 35.48], [-1.38, 3.33, 33.69], [1.34, 3.24, 31.91], [-1.41, 3.2, 30.29], [-1.32, 11.22, 42.76], [-3.99, 11.23, 41.05], [-1.32, 11.23, 39.22], [-3.99, 11.23, 37.31], [-1.32, 11.23, 35.48], [-3.93, 11.06, 33.6], [-1.29, 11.1, 31.77], [-4.07, 11.76, 29.99], [1.35, 13.89, 42.76], [-1.32, 13.89, 41.05], [1.35, 13.9, 39.22], [-1.32, 13.9, 37.31], [1.34, 13.9, 35.48], [-1.21, 13.86, 33.39], [-6.52, 5.91, 31.31], [0.2, 13.88, 28.26], [-3.99, 8.56, 42.76], [-6.65, 8.56, 41.05], [-3.98, 8.57, 39.22], [-6.65, 8.56, 37.31], [-3.99, 8.56, 35.48], [-6.43, 8.41, 33.58], [-3.87, 8.33, 31.54], [-6.68, 8.76, 29.79]], "largest_force_eV_per_A": 0.067}, "notes_on_the_results": {"known_limit": "Against measurements of liquid metals on crystals with a gap, this method's works of separation did worse than predicting no change. They are those of ideal, clean faces, and can be many times the measured ones, above all on diamond, SiC and nitrides. Where our DFT code holds a lanthanide's 4f shell in the core, it uses pslibrary's PAW files with an added f projector. That projector was set by agreement with VASP, so a repeat in VASP isn't wholly independent. ", "warnings": ["The slab of AlInP₂ carries a field, by which its levels are put 0.13 eV lower at the interface than in its middle. The values are less sure for that.", "AlInP₂'s bare levels, and so the dipole, are those of its partly filled plane, and may be far from a real surface's. So may the line-up, where the crystals hardly bond.", "The joined cell has rearranged, moving an atom of P in AlInP₂ by 1.8 Å and an atom of Ho in HoTl by 2.3 Å, and another search could end elsewhere.", "The crystals have begun to react or mix, and the values include that. These atoms have lost at least half of their shortest bonds to their own crystal, and are bonded to the other: 1 In of AlInP₂ (from P to Ho).", "In the joined cell, through much of the slab of HoTl, some distances between neighbours have changed by about 0.3 Å beyond any strain, so it may no longer have the structure that is named."]}, "run_times": ["structure search with the learned potential PET-MAD and D3 (200 atoms): 749 s on 16 vCPUs (AMD EPYC).", "r²SCAN+rVV10 potentials and edges of a bulk crystal in our DFT code (4 atoms): 5 s on 16 vCPUs (AMD EPYC).", "HSE06 band edges of a bulk crystal in our DFT code (4 atoms): 7 s on 16 vCPUs (AMD EPYC).", "r²SCAN+rVV10 relaxation of a slab in our DFT code, 2 runs (128 to 200 atoms): 73 to 1,425 s each on 16 vCPUs (AMD EPYC).", "r²SCAN+rVV10 single point of a slab in our DFT code (200 atoms): 450 s on 60 vCPUs (AMD EPYC).", "r²SCAN+rVV10 single point of a slab in our DFT code (128 atoms): 223 s on 16 vCPUs (AMD EPYC).", "r²SCAN+rVV10 relaxation of a slab in our DFT code (72 atoms): 437 s on 16 vCPUs (AMD EPYC).", "r²SCAN+rVV10 single point of a slab in our DFT code (72 atoms): 385 s on 16 vCPUs (AMD EPYC)."]}